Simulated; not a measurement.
{"formula": "NaTlP2O7", "space_group": "P-1", "property": "effective masses", "method": {"name": "r²SCAN without spin–orbit coupling or phonons, as the bare bands' conductivity masses, averaged over each edge's carriers at 300 K", "program": "The DFT code and BoltzTraP2 26.3.1", "known_error": "We have no test on bands as narrow as its holes', whose masses depend strongly on the functional, and whose real carriers often hop as small polarons, while in our tests the electrons' masses of 12 semiconductors were 8% off HSE06's."}, "notes": ["A carrier's mass is the harmonic mean over directions.", "The distance to the next band is the least at one k-point, among the states within 0.1 eV of the edge.", "A density-of-states mass gives the effective density of states at 300 K, and can lie under the conductivity mass where a band isn't parabolic.", "Coordinates of k are in the reciprocal axes of the conventional cell.", "The remaining notes are on the crystal's structure and ground state.", "The gap in r²SCAN is typically 20 to 30% too narrow, by our tests."], "structure": {"cell": {"a": 6.643, "b": 6.653, "c": 6.928, "alpha": 65.78, "beta": 84.72, "gamma": 82.38}, "sites": [["Na", "2i", 0.12, 0.202, 0.3241], ["Tl", "2i", 0.3347, 0.3989, 0.7385], ["P", "2i", 0.1453, 0.7205, 0.2493], ["P", "2i", 0.3816, 0.8568, 0.8337], ["O", "2i", 0.0002, 0.5884, 0.1999], ["O", "2i", 0.0505, 0.8639, 0.3561], ["O", "2i", 0.2439, 0.8809, 0.028], ["O", "2i", 0.2723, 0.7311, 0.7429], ["O", "2i", 0.3262, 0.5525, 0.3677], ["O", "2i", 0.3971, 0.0955, 0.677], ["O", "2i", 0.4118, 0.2622, 0.08]], "relaxed_in": "r²SCAN", "starting_structure": "a guess, made by putting other elements into another crystal's structure, and relaxing or resizing it with learned potentials"}, "values": {"electron_mass_mₑ": 0.62, "electron_masses_by_direction_mₑ": {"at 22° from [1−11]": 0.5, "at 5° from [110]": 0.56, "at 22° from [10−1]": 0.96}, "electron_density_of_states_mass_mₑ": 0.63, "effective_density_of_conduction_states_at_300_K_per_cm3": 1.3e+19, "conduction_bottom_at": "Γ", "distance_to_the_next_conduction_band_eV": 1.25, "hole_mass_mₑ": 6.8, "hole_masses_by_direction_mₑ": {"at 11° from b": 4.1, "at 9° from [1−11]": 7.2, "at 13° from [10−1]": 17}, "hole_density_of_states_mass_mₑ": 5.9, "effective_density_of_valence_states_at_300_K_per_cm3": 3.6e+20, "valence_top_at": "zone-boundary point k = (0.5, 0.5, 0)", "distance_to_the_next_valence_band_eV": 0.06}, "ground_state": {"method": "r²SCAN", "program": "dft", "energy_above_hull_meV_per_atom": 0, "magnetic_order": "none"}, "run_times": {"this_property": ["r²SCAN single point with band energies, 5 runs (22 atoms, 36 k-points): from 12 s (bands at 203 k-points) to 39 s (bands at 320 k-points) on 16 vCPUs (Intel Xeon), summing to 2.1 min.", "BoltzTraP2, band interpolation and Boltzmann transport (22 atoms, 5 bands, 586 irreducible k-points): 12 s on 4 vCPUs (AMD EPYC).", "Together these used 35 vCPU-minutes."]}}